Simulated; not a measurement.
{"series": "On β-ZrF₄(100), one Zr atom takes one THF after another", "what_changes": "their number", "about": "These values are gathered from the members' own records, and the series may have further members that aren't given here. A pair of members is compared in the methods that have both. The methods disagree on it if two put it in opposite orders, each by more than any stated margin, and it's otherwise too close to tell if one is within that margin. Signs are counted likewise. A percentage is null where the mean size is within the margin. Agreement between methods doesn't show that they're right.", "quantities": [{"quantity": "the energy to take up the last ligand, in eV", "methods_and_checks": ["A model of a step in thermal atomic layer etching. Materials and reagents are varied systematically, so this pair needn't be a known or workable etch. Each value is the energy of its equation's right side less the left, so a large positive one is a very unfavourable step. What isn't in square brackets is a gas. Each gas is the one written molecule, though some would condense or form dimers, as those of Al and Ga do strongly. Plane-wave PAW DFT, with no zero-point terms. Learned potentials proposed the structures, r²SCAN+rVV10 converged them, and any other method is a single point on those. RPBE has no dispersion term, so can put a state that dispersion binds, as it does a large adsorbed molecule, far too high. This sort of step hasn't been checked against measurements on surfaces. With two or more ligands on the atom, one search alone can miss a far lower form. "], "members": [{"member": "1", "note": "[surface] + THF → [Zr with 1 THF]. THF is tetrahydrofuran.", "r²SCAN+rVV10": -1.66, "HSE06-D3(BJ)": -1.5, "rev-vdW-DF2": -1.38, "RPBE": -0.27, "ωB97M-V": -1.68}, {"member": "2", "note": "[Zr with 1 THF] + THF → [Zr with 2 THF]. THF is tetrahydrofuran.", "r²SCAN+rVV10": -1.04, "HSE06-D3(BJ)": -0.81, "rev-vdW-DF2": -0.79, "RPBE": 0.41, "ωB97M-V": -1.07}], "agreement": {"margin": 0.03, "all methods but RPBE": {"on_each_member's_sign": {"agree": 2, "disagree": 0}, "on_each_pair's_order": {"agree": 1, "disagree": 0}}, "all methods": {"on_each_member's_sign": {"agree": 1, "disagree": 1}, "on_each_pair's_order": {"agree": 1, "disagree": 0}}, "HSE06-D3(BJ) against r²SCAN+rVV10": {"on_each_member's_sign": {"agree": 2, "disagree": 0}, "on_each_pair's_order": {"agree": 1, "disagree": 0}, "mean_difference": 0.195, "mean_absolute_difference_as_percent_of_the_mean_size": 14.4, "mean_absolute_difference_in_changes_between_members_as_percent_of_their_mean_size": 11.3}, "rev-vdW-DF2 against r²SCAN+rVV10": {"on_each_member's_sign": {"agree": 2, "disagree": 0}, "on_each_pair's_order": {"agree": 1, "disagree": 0}, "mean_difference": 0.265, "mean_absolute_difference_as_percent_of_the_mean_size": 19.6, "mean_absolute_difference_in_changes_between_members_as_percent_of_their_mean_size": 4.8}, "ωB97M-V against r²SCAN+rVV10": {"on_each_member's_sign": {"agree": 2, "disagree": 0}, "on_each_pair's_order": {"agree": 1, "disagree": 0}, "mean_difference": -0.025, "mean_absolute_difference_as_percent_of_the_mean_size": 1.9, "mean_absolute_difference_in_changes_between_members_as_percent_of_their_mean_size": 1.6}, "RPBE against r²SCAN+rVV10": {"on_each_member's_sign": {"agree": 1, "disagree": 1}, "on_each_pair's_order": {"agree": 1, "disagree": 0}, "mean_difference": 1.42, "mean_absolute_difference_as_percent_of_the_mean_size": 105.2, "mean_absolute_difference_in_changes_between_members_as_percent_of_their_mean_size": 9.7}}}, {"quantity": "the energy for the atom to leave with its ligands, in eV", "methods_and_checks": ["A model of a step in thermal atomic layer etching. Materials and reagents are varied systematically, so this pair needn't be a known or workable etch. Each value is the energy of its equation's right side less the left, so a large positive one is a very unfavourable step. What isn't in square brackets is a gas. Each gas is the one written molecule, though some would condense or form dimers, as those of Al and Ga do strongly. Plane-wave PAW DFT, with no zero-point terms. Learned potentials proposed the structures, r²SCAN+rVV10 converged them, and any other method is a single point on those. RPBE has no dispersion term, so can put a state that dispersion binds, as it does a large adsorbed molecule, far too high. This sort of step hasn't been checked against measurements on surfaces. With two or more ligands on the atom, one search alone can miss a far lower form. "], "members": [{"member": "1", "note": "[Zr with 1 THF] → [vacancy] + ZrF₄(THF).", "r²SCAN+rVV10": 4.07, "HSE06-D3(BJ)": 3.67, "rev-vdW-DF2": 3.05, "RPBE": 0.43, "ωB97M-V": 4.13}, {"member": "2", "note": "[Zr with 2 THF] → [vacancy] + ZrF₄(THF)₂.", "r²SCAN+rVV10": 4.18, "HSE06-D3(BJ)": 3.7, "rev-vdW-DF2": 3.08, "RPBE": -0.25, "ωB97M-V": 4.27}], "agreement": {"margin": 0.03, "all methods but RPBE": {"on_each_member's_sign": {"agree": 2, "disagree": 0}, "on_each_pair's_order": {"agree": 0, "disagree": 0, "too_close_to_tell": 1}}, "all methods": {"on_each_member's_sign": {"agree": 1, "disagree": 1}, "on_each_pair's_order": {"agree": 0, "disagree": 1}}, "HSE06-D3(BJ) against r²SCAN+rVV10": {"on_each_member's_sign": {"agree": 2, "disagree": 0}, "on_each_pair's_order": {"agree": 0, "disagree": 0, "too_close_to_tell": 1}, "mean_difference": -0.44, "mean_absolute_difference_as_percent_of_the_mean_size": 10.7, "mean_absolute_difference_in_changes_between_members_as_percent_of_their_mean_size": 72.7}, "rev-vdW-DF2 against r²SCAN+rVV10": {"on_each_member's_sign": {"agree": 2, "disagree": 0}, "on_each_pair's_order": {"agree": 0, "disagree": 0, "too_close_to_tell": 1}, "mean_difference": -1.06, "mean_absolute_difference_as_percent_of_the_mean_size": 25.7, "mean_absolute_difference_in_changes_between_members_as_percent_of_their_mean_size": 72.7}, "ωB97M-V against r²SCAN+rVV10": {"on_each_member's_sign": {"agree": 2, "disagree": 0}, "on_each_pair's_order": {"agree": 1, "disagree": 0}, "mean_difference": 0.075, "mean_absolute_difference_as_percent_of_the_mean_size": 1.8, "mean_absolute_difference_in_changes_between_members_as_percent_of_their_mean_size": 27.3}, "RPBE against r²SCAN+rVV10": {"on_each_member's_sign": {"agree": 1, "disagree": 1}, "on_each_pair's_order": {"agree": 0, "disagree": 1}, "mean_difference": -4.04, "mean_absolute_difference_as_percent_of_the_mean_size": 97.8, "mean_absolute_difference_in_changes_between_members_as_percent_of_their_mean_size": 718.2}}}, {"quantity": "the energy of the whole removal from this site, in eV", "methods_and_checks": ["A model of a step in thermal atomic layer etching. Materials and reagents are varied systematically, so this pair needn't be a known or workable etch. Each value is the energy of its equation's right side less the left, so a large positive one is a very unfavourable step. What isn't in square brackets is a gas. Each gas is the one written molecule, though some would condense or form dimers, as those of Al and Ga do strongly. Plane-wave PAW DFT, with no zero-point terms. Learned potentials proposed the structures, r²SCAN+rVV10 converged them, and any other method is a single point on those. RPBE has no dispersion term, so can put a state that dispersion binds, as it does a large adsorbed molecule, far too high. This sort of step hasn't been checked against measurements on surfaces. With two or more ligands on the atom, one search alone can miss a far lower form. "], "members": [{"member": "1", "note": "[surface] + THF → [vacancy] + ZrF₄(THF).", "r²SCAN+rVV10": 2.4, "HSE06-D3(BJ)": 2.17, "rev-vdW-DF2": 1.67, "RPBE": 0.17, "ωB97M-V": 2.45}, {"member": "2", "note": "[surface] + 2 THF → [vacancy] + ZrF₄(THF)₂.", "r²SCAN+rVV10": 1.48, "HSE06-D3(BJ)": 1.39, "rev-vdW-DF2": 0.91, "RPBE": -0.11, "ωB97M-V": 1.52}], "agreement": {"margin": 0.03, "all methods but RPBE": {"on_each_member's_sign": {"agree": 2, "disagree": 0}, "on_each_pair's_order": {"agree": 1, "disagree": 0}}, "all methods": {"on_each_member's_sign": {"agree": 1, "disagree": 1}, "on_each_pair's_order": {"agree": 1, "disagree": 0}}, "HSE06-D3(BJ) against r²SCAN+rVV10": {"on_each_member's_sign": {"agree": 2, "disagree": 0}, "on_each_pair's_order": {"agree": 1, "disagree": 0}, "mean_difference": -0.16, "mean_absolute_difference_as_percent_of_the_mean_size": 8.2, "mean_absolute_difference_in_changes_between_members_as_percent_of_their_mean_size": 15.2}, "rev-vdW-DF2 against r²SCAN+rVV10": {"on_each_member's_sign": {"agree": 2, "disagree": 0}, "on_each_pair's_order": {"agree": 1, "disagree": 0}, "mean_difference": -0.65, "mean_absolute_difference_as_percent_of_the_mean_size": 33.5, "mean_absolute_difference_in_changes_between_members_as_percent_of_their_mean_size": 17.4}, "ωB97M-V against r²SCAN+rVV10": {"on_each_member's_sign": {"agree": 2, "disagree": 0}, "on_each_pair's_order": {"agree": 1, "disagree": 0}, "mean_difference": 0.045, "mean_absolute_difference_as_percent_of_the_mean_size": 2.3, "mean_absolute_difference_in_changes_between_members_as_percent_of_their_mean_size": 1.1}, "RPBE against r²SCAN+rVV10": {"on_each_member's_sign": {"agree": 1, "disagree": 1}, "on_each_pair's_order": {"agree": 1, "disagree": 0}, "mean_difference": -1.91, "mean_absolute_difference_as_percent_of_the_mean_size": 98.5, "mean_absolute_difference_in_changes_between_members_as_percent_of_their_mean_size": 69.6}}}, {"quantity": "the energy of the whole removal from the bulk crystal, in eV", "methods_and_checks": ["A model of a step in thermal atomic layer etching. Materials and reagents are varied systematically, so this pair needn't be a known or workable etch. Each value is the energy of its equation's right side less the left, so a large positive one is a very unfavourable step. What isn't in square brackets is a gas. Each gas is the one written molecule, though some would condense or form dimers, as those of Al and Ga do strongly. Plane-wave PAW DFT, with no zero-point terms. Learned potentials proposed the structures, r²SCAN+rVV10 converged them, and any other method is a single point on those. RPBE has no dispersion term, so can put a state that dispersion binds, as it does a large adsorbed molecule, far too high. This sort of step hasn't been checked against measurements on surfaces. With two or more ligands on the atom, one search alone can miss a far lower form. "], "members": [{"member": "1", "note": "[Zr's share of the crystal] + THF → ZrF₄(THF).", "r²SCAN+rVV10": 1.55, "HSE06-D3(BJ)": 1.36, "rev-vdW-DF2": 1.0, "RPBE": -0.11, "ωB97M-V": 1.58}, {"member": "2", "note": "[Zr's share of the crystal] + 2 THF → ZrF₄(THF)₂.", "r²SCAN+rVV10": 0.62, "HSE06-D3(BJ)": 0.58, "rev-vdW-DF2": 0.24, "RPBE": -0.38, "ωB97M-V": 0.65}], "agreement": {"margin": 0.03, "all methods but RPBE": {"on_each_member's_sign": {"agree": 2, "disagree": 0}, "on_each_pair's_order": {"agree": 1, "disagree": 0}}, "all methods": {"on_each_member's_sign": {"agree": 0, "disagree": 2}, "on_each_pair's_order": {"agree": 1, "disagree": 0}}, "HSE06-D3(BJ) against r²SCAN+rVV10": {"on_each_member's_sign": {"agree": 2, "disagree": 0}, "on_each_pair's_order": {"agree": 1, "disagree": 0}, "mean_difference": -0.115, "mean_absolute_difference_as_percent_of_the_mean_size": 10.6, "mean_absolute_difference_in_changes_between_members_as_percent_of_their_mean_size": 16.1}, "rev-vdW-DF2 against r²SCAN+rVV10": {"on_each_member's_sign": {"agree": 2, "disagree": 0}, "on_each_pair's_order": {"agree": 1, "disagree": 0}, "mean_difference": -0.465, "mean_absolute_difference_as_percent_of_the_mean_size": 42.9, "mean_absolute_difference_in_changes_between_members_as_percent_of_their_mean_size": 18.3}, "ωB97M-V against r²SCAN+rVV10": {"on_each_member's_sign": {"agree": 2, "disagree": 0}, "on_each_pair's_order": {"agree": 1, "disagree": 0}, "mean_difference": 0.03, "mean_absolute_difference_as_percent_of_the_mean_size": 2.8, "mean_absolute_difference_in_changes_between_members_as_percent_of_their_mean_size": 0.0}, "RPBE against r²SCAN+rVV10": {"on_each_member's_sign": {"agree": 0, "disagree": 2}, "on_each_pair's_order": {"agree": 1, "disagree": 0}, "mean_difference": -1.33, "mean_absolute_difference_as_percent_of_the_mean_size": 122.6, "mean_absolute_difference_in_changes_between_members_as_percent_of_their_mean_size": 71.0}}}]}